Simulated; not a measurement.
{"formula": "LiTeI4", "space_group": "Cccm", "property": "plasma frequency and Fermi velocity", "method": {"name": "r²SCAN+rVV10", "program": "The DFT code and BoltzTraP2 26.3.1", "known_error": "In our tests on 28 metals, its plasma frequencies missed the measured ones by 13% in the median and were mostly too high, most of all in the magnets Fe and FeSn, at 1.7 and 2.6 times the measured."}, "notes": ["BoltzTraP2 interpolated the bands from 1573 irreducible k-points. The sums over the Fermi surface are at 300 K, without spin–orbit coupling. The plasma frequency is Drude's, unscreened. All electrons are taken to have one mean free path λ, which isn't calculated. Correlations that make electrons heavier are left out."], "caution": "The crystal's structure or ground state is in some doubt; see the notes after the results.", "values": {"plasma_frequency_eV": 4.13, "rms_fermi_velocity_1e5_m_per_s": 12.5, "resistivity_times_mean_free_path_1e-16_ohm_m2": 36.2, "lowest_plasma_frequency_eV": 0.29, "highest_plasma_frequency_eV": 5.08, "resistivity_times_mean_free_path_along_best_axis_1e-16_ohm_m2": 24.0, "resistivity_times_mean_free_path_along_worst_axis_1e-16_ohm_m2": null}, "structure": {"cell": {"a": 8.667, "b": 11.728, "c": 8.595}, "sites": [["Li", "4a", 0, 0, 0.25], ["Te", "4e", 0.25, 0.25, 0], ["I", "8h", 0, 0.2529, 0.25], ["I", "8l", 0.2418, 0, 0]], "relaxed_in": "r²SCAN+rVV10", "starting_structure": "a guess, made by putting other elements into another crystal's structure, and relaxing or resizing it with learned potentials"}, "ground_state": {"method": "r²SCAN+rVV10", "program": "dft", "energy_above_hull_meV_per_atom": 34, "magnetic_order": "none"}, "notes_on_the_results": {"notes": ["The plasma frequency is 5.08 eV along c, 5.03 along a and 0.29 along b, with a root mean square of 4.13. On their own k-mesh, these sums have 0.15 states per eV and atom at the Fermi level.", "The resistivity times λ is 24.0 × 10⁻¹⁶ Ω m² along c, 24.4 along a and 6800 along b, with a harmonic mean of 36.2. A product of over 999 isn't given as a value, since it is only rough, and the k-mesh's noise can make it far too low.", "The remaining notes are on the crystal's structure and ground state.", "In our runs, under 1% of the halogen-rich crystals that began from a measured structure were metals without moments. So the real crystal may distort, split its valences or take moments, and have a gap, though HSE06 seldom opened one in such a metal's own structure."]}, "run_times": {"this_property": ["r²SCAN+rVV10 single point with band energies, 9 runs (12 atoms, 128 k-points): from 21 s (bands at 96 k-points) to 2.4 min (bands at 1,573 k-points) on 16 vCPUs (Intel Xeon), summing to 8.4 min.", "BoltzTraP2, band interpolation and Boltzmann transport, 5 runs (12 atoms, 2 bands): from 4 s (224 irreducible k-points) to 15 s (1,573 irreducible k-points) on 4 vCPUs, summing to 34 s.", "Together these used 2.3 vCPU-hours."]}}